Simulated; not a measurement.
{"formula": "Sc3MoRu4", "space_group": "R-3m", "property": "Bader charges", "method": {"name": "r²SCAN, with Bader's analysis of the density", "program": "our DFT code", "known_error": "In our tests on over 100 crystals, our DFT code's and VASP's mean charges of an element differed by 0.01 e in the median, and by about 0.3 e at most, in perchlorates, where our DFT code's match a calculation with all the electrons."}, "notes": ["Sites are numbered by element in the order of the structure's list, and are given only where an element's atoms differ by 0.05 e or more.", "A Bader charge is not an oxidation state: in a salt it's usually smaller, and in an alloy it also counts how the atoms share the space.", "Our own script averages the atoms' charges, and gives any maximum of the density on a bond between two like atoms of a non-metal or metalloid to those atoms.", "Electrons between the atoms, as in an electride, count as an atom's unless the density has a maximum there."], "structure": {"cell": {"a": 4.478, "c": 21.885}, "sites": [["Sc", "3a", 0, 0, 0], ["Sc", "6c", 0, 0, 0.2513], ["Mo", "3b", 0, 0, 0.5], ["Ru", "6c", 0, 0, 0.1298], ["Ru", "6c", 0, 0, 0.3805]], "relaxed_in": "r²SCAN", "starting_structure": "a guess, made by putting other elements into another crystal's structure, and relaxing or resizing it with learned potentials"}, "values": {"mean_charges_e": {"Sc": 1.51, "Mo": 0.61, "Ru": -1.28}, "charges_of_unlike_sites_e": {"Ru1": -1.09, "Ru2": -1.48}, "mean_basin_volumes_Å3": {"Sc": 9.7, "Mo": 14.7, "Ru": 20.7}}, "ground_state": {"method": "r²SCAN", "program": "our DFT code", "energy_above_hull_meV_per_atom": 0, "magnetic_order": "none"}, "run_times": {"this_property": ["Our DFT code, r²SCAN single point with Bader charges (8 atoms, 864 k-points): 23 s on 4 vCPUs (AMD EPYC)."]}}